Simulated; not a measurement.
{"formula": "BaIn2Te4", "space_group": "P4/nbm", "property": "orbital make-up of the electronic states", "method": {"name": "r²SCAN+rVV10, with Löwdin's projections of the states", "program": "our DFT code", "known_error": "In our tests on 61 crystals, our DFT code and VASP agreed within 0.05 eV on a centre and 1 point on a share nine times in ten, but another choice of orbitals often changes a share by 10 to 60% of itself, and typically moves a centre by 0.1 eV, or by 0.3 for an early metal's d and 0.7 for a metal's p."}, "notes": ["Our DFT code projects the states on free atoms' orbitals, made orthogonal by Löwdin's method, and our own script averages over energy, so counts and shares are approximate.", "A shell's centre is the mean energy of the middle 80% of its filled states, over all its element's atoms, and its marks are the means around their 10% and 90% points. Its count includes its share of the bonds, so a formally empty shell has one too.", "Energies are from the valence-band top, and states are counted down to −17 eV. A shell may have gaps between its marks, so its centre is a mean and needn't be a level. Weight in a distant band can pull a mark far out, and the centre too.", "The shares of the highest filled and the lowest empty state are means over any states that are degenerate with them. Those within 0.3 eV can differ, since a flatter band nearby can outweigh that state.", "The rest of the states lies in shells that aren't named, such as most elements' outer s, or in no orbital, as between the atoms. Most metals' empty p shells aren't projected on, so their neighbours' counts and shares take in part of that weight.", "The empty d shell of Ba is projected on for the shares, and not for the counts.", "The d shell of Ba is wide enough to take in part of the neighbours' states, so its weight in the filled states can be too high.", "These states are calculated without spin–orbit coupling, which would split Ba 5p, In 5p and Te 5p.", "The remaining notes are on the crystal's structure and ground state.", "The gap in r²SCAN+rVV10 is typically 20 to 30% too narrow, by our tests.", "With spin–orbit coupling a gap in r²SCAN+rVV10 is usually too narrow, so it needn't be nearer the real one than the gap without."], "values": {"filled_shells": {"Ba 5p": {"electrons_per_atom": 6.0, "centre_eV": -12.9, "lower_mark_eV": -13.0, "upper_mark_eV": -12.5}, "In 5s": {"electrons_per_atom": 1.1, "centre_eV": -5.5, "lower_mark_eV": -10.8, "upper_mark_eV": -3.4}, "In 5p": {"electrons_per_atom": 1.7, "centre_eV": null, "lower_mark_eV": null, "upper_mark_eV": -1.1}, "Te 5s": {"electrons_per_atom": 1.8, "centre_eV": -10.2, "lower_mark_eV": -11.2, "upper_mark_eV": -6.9}, "Te 5p": {"electrons_per_atom": 4.6, "centre_eV": -1.57, "lower_mark_eV": -4.1, "upper_mark_eV": -0.5}}, "shares_within_0.3_eV_of_the_valence_band_top_percent": {"Te 5p": 92, "In 5p": 4, "Ba 5d": 2, "Te 5s": 1, "the rest": 2}, "shares_within_0.3_eV_of_the_conduction_band_bottom_percent": {"In 5s": 42, "Te 5p": 31, "Ba 5d": 16, "In 5p": 3, "Te 5s": 3, "the rest": 4}, "shares_of_the_highest_filled_state_percent": {"Te 5p": 88, "In 5p": 11, "the rest": 1}, "shares_of_the_lowest_empty_state_percent": {"In 5s": 39, "Te 5p": 25, "Ba 5d": 23, "Te 5s": 7, "In 5p": 3, "the rest": 3}}, "structure": {"origin_choice": 2, "cell": {"a": 8.568, "c": 7.141}, "sites": [["Ba", "2a", 0.25, 0.25, 0], ["In", "2c", 0.75, 0.25, 0], ["In", "2d", 0.75, 0.25, 0.5], ["Te", "8m", 0.0703, 0.9297, 0.25]], "relaxed_in": "r²SCAN+rVV10", "starting_structure": "a guess, made by putting other elements into another crystal's structure, and relaxing or resizing it with learned potentials"}, "ground_state": {"method": "r²SCAN+rVV10", "program": "our DFT code", "energy_above_hull_meV_per_atom": 0, "magnetic_order": "none"}, "notes_on_the_results": {"notes": ["Part of In 5p lies far down, among the s bands, which pull its lower mark down to −10.4 eV, and can pull its centre too, which comes out at −4.31 eV, so neither is given as a value.", "The highest energy at which Ba 5p holds most of the states is −12.82 eV, and the next band begins 1.40 eV above that."]}, "run_times": {"this_property": ["Our DFT code, r²SCAN+rVV10 single point with density of states, 2 runs (14 atoms, 36 k-points, 392-point k-mesh for the density of states): 31 to 36 s each on 16 vCPUs (AMD EPYC).", "Of these, the runs added for the analysis of the shells (methods run: r²SCAN+rVV10) used 9.6 vCPU-minutes.", "Of these, the runs added for the analysis of the band edges (methods run: r²SCAN+rVV10) used 8.3 vCPU-minutes.", "A calculation may also rest on runs that weren't added for it."]}}